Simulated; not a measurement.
{"property": "how strain changes a point defect's energies", "host": "zinc-blende AlAs", "formula": "AlAs", "defect": "an interstitial H paired with an interstitial H", "symbol": "H_i–H_i", "method": "Plane-wave PAW DFT, in a supercell of 256 sites with one k-point away from Γ, Gaussian smearing of 0.01 eV and no symmetry, at 0 K and without vibrations, dispersion or spin–orbit coupling. Each charge starts from its own lowest site, structure and spin, which a search of many sites, rebonded shapes and random moves had found in r²SCAN and HSE06, without strain and with an older build. HSE06 relaxed the atoms to 0.005 eV/Å without strain, and to 0.01 at each strain of the series. DD-r²SCAN and r²SCAN each moved the atoms again, without strain. Each method has its own lattice and elastic constants, and its cutoff's middle is 510 eV in HSE06, 570 eV in DD-r²SCAN and 570 eV in r²SCAN. DD-r²SCAN is a dielectric-dependent global hybrid on r²SCAN, whose 12.1% of exact exchange is the inverse of r²SCAN's optical permittivity. G₀W₀ gives only the slope of the host's gap, on r²SCAN's orbitals and lattice and among 6×6×6 k-points. Each relaxed cell was searched for lower electronic states. A strained one starts from the unstrained structure and magnetic order, so another form may come lower under strain. Dipoles come from the stress less the perfect supercell's, averaged over the defect's own symmetry.", "known_error": "Against measurements, and as a share of their mean size, HSE06 missed the volumes of 12 dopants in Si, Ge, GaAs and diamond by 20% on average, the pressure shifts of 16 levels in Si, Ge, GaAs and InP by 19%, and the traceless dipoles of 6 defects in Si and diamond by 26%, with every clear sign right. Most of those levels' shifts are largely the band's own. No other host was checked, and so no oxide or nitride.", "definitions": "Strain and stress are positive in tension. The conventional cell's a lies along x and its b in the plane of x and y, and tensors are listed as xx, yy, zz, yz, xz and xy. The elastic dipole is minus the formation energy's slope in the strain, with the atoms' chemical potentials fixed. The relaxation volume is that energy's slope in the pressure, where 1 Å³ is 6.24 meV/GPa. It's the crystal's change of volume at a fixed number of sites. An atom's listed neighbours are only its nearest, and may leave out bonds that are over about a tenth longer. Under biaxial strain the crystal is a film on the named plane with a free face, and under uniaxial stress a bar along the named direction with free sides, both by linear elasticity. Slopes are for the printed orientation under each equivalent plane or direction. The series takes at each sign the one that lowers the energy most, as if the defect could turn.", "notes": [], "host_crystal": {"space_group": "F-43m", "a_b_c_Å": {"HSE06": [5.682, 5.682, 5.682], "DD-r²SCAN": [5.667, 5.667, 5.667], "r²SCAN": [5.679, 5.679, 5.679]}, "volume_per_atom_Å3": {"HSE06": 22.94, "DD-r²SCAN": 22.76, "r²SCAN": 22.89}, "bulk_modulus_GPa": {"HSE06": 76, "DD-r²SCAN": 78, "r²SCAN": 76}, "elastic_constants_in_HSE06_GPa": {"C11": 116, "C12": 55, "C44": 57}, "band_gap_eV": {"HSE06": 2.09, "DD-r²SCAN": 2.34, "r²SCAN": 1.81}, "gap_under_pressure_meV_per_GPa": {"HSE06": -20.7, "DD-r²SCAN": -18.4, "r²SCAN": -19.6, "G₀W₀": -13.2}}, "states": [{"charge": 0, "net_spin_μB": 0, "structure_in_HSE06": {"point_group_within_0.04_Å": "-42m", "in_words": "One H lies between the sites, with 1 H at 0.76 Å, 2 Al at 2.30 Å, 1 As at 2.47 Å and 2 Al at 2.73 Å. A second has the same distances.", "nearest_atoms_Å": ["H 0.38 0.00 0.00", "H -0.38 0.00 0.00", "Al 1.43 -1.45 1.45", "Al 1.43 1.45 -1.45", "Al -1.43 1.45 1.45", "Al -1.43 -1.45 -1.45", "As 2.85 0.00 0.00", "As -2.85 0.00 0.00"]}, "Bader_charges_and_volumes_in_HSE06": "H -0.08 e and 4.5 Å³; H -0.08 e and 4.5 Å³; the perfect host's Al +2.07 e and 7.4 Å³; the perfect host's As -2.07 e and 38.5 Å³", "elastic_dipole_eV": {"HSE06": [1.6, 2.5, 2.5, 0.0, 0.0, 0.0], "DD-r²SCAN": [1.8, 2.7, 2.7, 0.0, 0.0, 0.0], "r²SCAN": [1.7, 2.7, 2.7, 0.0, 0.0, 0.0]}, "relaxation_volume_Å3": {"HSE06": 4.7, "DD-r²SCAN": 4.9, "r²SCAN": 5.0}, "slopes_of_the_formation_energy": {"meV_per_%_of_biaxial_strain": {"(0 0 1), (0 1 0)": {"HSE06": -18, "DD-r²SCAN": -19, "r²SCAN": -19}, "(1 0 0)": {"HSE06": -35, "DD-r²SCAN": -38, "r²SCAN": -37}}, "meV_per_%_of_strain_under_uniaxial_stress": {"[1 1 0], [1 -1 0], [1 0 -1], [1 0 1]": {"HSE06": -9, "DD-r²SCAN": -9, "r²SCAN": -9}, "[0 1 1], [0 1 -1]": {"HSE06": -17, "DD-r²SCAN": -18, "r²SCAN": -18}}}}], "agreement_of_the_methods": "Each of the defect's volumes and slopes has 3 methods. Of the 5 that aren't close to zero, they agree on every sign, and their range is a median 7% of the largest size.", "series_in_HSE06": {"hydrostatic_pressure": {"volume_change_%": [-1.5, 0.0, 1.5], "pressure_GPa": [1.17, 0.0, -1.1], "band_gap_eV": [2.067, 2.091, 2.115], "charge_0": {"change_in_formation_energy_meV": [34, 0, -33], "mean_distance_from_H_to_its_1_nearest_H_Å": [0.76, 0.76, 0.76]}}, "biaxial_strain_on_(0 0 1)_unless_another_is_named": {"strain_%": [-2.0, -1.0, 0.0, 1.0, 2.0], "stress_GPa": [-2.53, -1.23, 0.0, 1.15, 2.24], "volume_change_per_unit_strain": 1.05, "band_gap_eV": [1.917, 2.006, 2.091, 1.98, 1.877], "charge_0": {"plane": ["(0 0 1)", "(0 0 1)", null, "(1 0 0)", "(1 0 0)"], "change_in_formation_energy_meV": [44, 20, 0, -32, -59], "mean_distance_from_H_to_its_1_nearest_H_Å": [0.762, 0.761, 0.76, 0.761, 0.762]}}, "uniaxial_stress_along_[1 1 0]_unless_another_is_named": {"strain_%": [-1.0, 0.0, 1.0], "stress_GPa": [-1.19, 0.0, 1.14], "volume_change_per_unit_strain": 0.51, "band_gap_eV": [2.005, 2.091, 2.03], "charge_0": {"direction": ["[1 1 0]", null, "[0 1 1]"], "change_in_formation_energy_meV": [9, 0, -17], "mean_distance_from_H_to_its_1_nearest_H_Å": [0.76, 0.76, 0.761]}}}, "run_times": ["HSE06 relaxation and search for lower states of the perfect supercell, in the DFT code (256 atoms): 82 s on one H200.", "HSE06 relaxation and search for lower states, in the DFT code (258 atoms): 103 s on one H200.", "HSE06 relaxations and searches for lower states under strain of the perfect supercell, in the DFT code, 4 runs (256 atoms): 155 to 287 s each on one H200.", "HSE06 relaxations and searches for lower states under strain of the perfect supercell, in the DFT code (256 atoms): 311 s on one H100.", "HSE06 relaxations and searches for lower states under strain, in the DFT code (258 atoms): 657 s on one H200.", "DD-r²SCAN relaxation and search for lower states of the perfect supercell, in the DFT code (256 atoms): 118 s on one H200.", "DD-r²SCAN relaxation and search for lower states, in the DFT code (258 atoms): 144 s on one H100.", "r²SCAN relaxation and search for lower states of the perfect supercell, in the DFT code (256 atoms): 209 s on 32 vCPUs (AMD EPYC).", "r²SCAN relaxation and search for lower states, in the DFT code (258 atoms): 231 s on 32 vCPUs (AMD EPYC)."]}